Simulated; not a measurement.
{"subject": "Segregation of Se to the Σ5 (310)[001] symmetric tilt boundary of Cu (fcc)", "series": ["Guests at the Σ5 (310)[001] symmetric tilt boundary of Cu (fcc), in which the guest changes", "Se at the grain boundaries of Cu (fcc), in which the boundary changes", "Se at the Σ5 (310)[001] symmetric tilt boundary of fcc metals, in which the host changes"], "method": "Plane-wave PAW r²SCAN, at a cutoff of 450 eV, with no spin–orbit coupling, zero-point energy or entropy. The periodic cell has 160 sites and one guest for every 0.81 nm² of the boundary, 9.1 Å from its images. Its size is fixed, and its second boundary, whose atoms are held, is 11.6 Å away. The learned potential PET-MAD proposed forms at the boundary from 22 starts. r²SCAN relaxed 6 of those forms, mostly the likeliest to be lowest. The perfect crystal, in a cell of 108 sites, was searched likewise. The starts had the guest both on sites and in holes, and an atom that it replaces goes to the perfect crystal. A guest beside a vacancy wasn't tried, and a large one may lie lower there. Relaxations ran to 0.015 eV/Å, looser than the program's default, on 4 k-points with a Gaussian smearing of 0.25 eV. Each energy is a single point on 32 k-points, at a smearing of 0.15 eV, with a search for lower electronic states, extrapolated to no smearing. In those the program solves a few k-points and interpolates to the rest, which isn't its default, and the search's trials take a coarser mesh. The other cells' meshes are about as dense. The other methods are such single points on r²SCAN's lowest structures, scaled to their own volume of Cu: PBEsol (360 eV, lengths × 0.9964) and RPBE (360 eV, lengths × 1.0269). Neighbours are an element's atoms up to 1.25 times as far as its nearest. A segregation energy is a form's energy less that of the guest's lowest form in the perfect crystal, so a negative one means that the boundary binds it. Whether the guest would dissolve or precipitate isn't tested.", "known_errors": "In our tests on 14 cases in metals, twice the area moved the lowest segregation energy by 0.04 eV on average (6% of the mean size, and at most 0.20 eV), and the change in the work of separation by 0.05 eV on average (5% of the mean size, and at most 0.39 eV). Harder searches on other potentials found a form over 0.05 eV lower, in the bulk or at the boundary, in none of 40 random cases, and on the faces in 1 of 40.", "lab_check": "This sort missed its lab check, of segregation energies in metals. Differences between guests' enthalpies in one metal were off by 0.43 eV, or 139% of their measured size. The median of three of our higher-energy boundaries stood for a polycrystal. Ours is the lowest site's energy at 0 K, while a measurement is made hot, and averages over many sites.", "clean_boundary": {"method": "r²SCAN", "crystal": "fcc", "sigma": 5, "disorientation_deg": 36.87, "energy_J_m2": 0.972, "excess_volume_A": 0.33, "work_of_separation_J_m2": 2.82, "roomiest_hole_radius_A": 2.03, "roomiest_hole_radius_in_the_bulk_A": 1.79, "repeat_in_coincidence_cells": 1, "found_by": "A search of 1,189 trials on interatomic potentials, ranked by the learned PET-MAD, varied the grains' slide, the boundary's number of atoms and its repeat, at the crystal's composition. r²SCAN relaxed the lowest candidates, and this is the lowest of those that ended soundly, or the simplest that ties with it."}, "in_the_perfect_crystal": [{"form": "in place of Cu", "r²SCAN": {"site_without_the_guest": {"neighbours": "12 Cu at a mean 2.53 Å", "Voronoi_volume_A3": 11.4}, "guest_to_neighbours_A": {"Cu": [2.59, 2.59, 2.59, 2.59, 2.59, 2.59, 2.59, 2.59, 2.59, 2.59, 2.6, 2.6]}, "guest_Voronoi_volume_A3": 12.3, "largest_move_of_the_host_A": 0.07, "guest_Bader_charge_e": -0.54}}], "at_the_boundary": [{"form": "in place of Cu, 1.1 Å from the plane", "such_places_per_nm2": 9.89, "r²SCAN": {"site_without_the_guest": {"neighbours": "10 Cu at a mean 2.49 Å", "Voronoi_volume_A3": 11.9}, "guest_to_neighbours_A": {"Cu": [2.32, 2.45, 2.47, 2.48, 2.55, 2.61, 2.62, 2.7, 2.81, 2.83]}, "guest_Voronoi_volume_A3": 13.3, "largest_move_of_the_host_A": 0.24, "guest_Bader_charge_e": -0.58, "segregation_energy_eV": -0.92}}, {"form": "in place of Cu, on the plane (the tightest site)", "such_places_per_nm2": 4.95, "r²SCAN": {"site_without_the_guest": {"neighbours": "10 Cu at a mean 2.47 Å", "Voronoi_volume_A3": 11.4}, "guest_to_neighbours_A": {"Cu": [2.48, 2.49, 2.49, 2.49, 2.49, 2.5, 2.57, 2.58, 2.74, 2.74]}, "guest_Voronoi_volume_A3": 12.7, "largest_move_of_the_host_A": 0.18, "guest_Bader_charge_e": -0.61, "segregation_energy_eV": -0.77}}, {"form": "in place of Cu, on the plane (the roomiest site)", "such_places_per_nm2": 4.95, "r²SCAN": {"site_without_the_guest": {"neighbours": "14 Cu at a mean 2.75 Å", "Voronoi_volume_A3": 14.1}, "guest_to_neighbours_A": {"Cu": [2.55, 2.56, 2.57, 2.59, 2.69, 2.71, 2.83, 2.93, 2.95, 2.95, 3.02, 3.04, 3.08, 3.14]}, "guest_Voronoi_volume_A3": 15.0, "largest_move_of_the_host_A": 0.1, "guest_Bader_charge_e": -0.46, "segregation_energy_eV": -0.66}}, {"form": "in place of Cu, 1.6 Å from the plane", "such_places_per_nm2": 9.89, "r²SCAN": {"site_without_the_guest": {"neighbours": "11 Cu at a mean 2.54 Å", "Voronoi_volume_A3": 12.2}, "guest_to_neighbours_A": {"Cu": [2.45, 2.45, 2.57, 2.59, 2.59, 2.61, 2.62, 2.62, 2.63, 2.63]}, "guest_Voronoi_volume_A3": 13.3, "largest_move_of_the_host_A": 0.28, "guest_Bader_charge_e": -0.51, "segregation_energy_eV": -0.44}}, {"form": "in place of Cu, 2.1 Å from the plane", "such_places_per_nm2": 9.89, "r²SCAN": {"site_without_the_guest": {"neighbours": "12 Cu at a mean 2.56 Å", "Voronoi_volume_A3": 11.8}, "guest_to_neighbours_A": {"Cu": [2.41, 2.45, 2.57, 2.57, 2.62, 2.62, 2.63, 2.64, 2.67, 2.68]}, "guest_Voronoi_volume_A3": 13.2, "largest_move_of_the_host_A": 0.31, "guest_Bader_charge_e": -0.53, "segregation_energy_eV": -0.38}}, {"form": "in place of Cu, 2.7 Å from the plane", "such_places_per_nm2": 9.89, "r²SCAN": {"site_without_the_guest": {"neighbours": "12 Cu at a mean 2.55 Å", "Voronoi_volume_A3": 11.6}, "guest_to_neighbours_A": {"Cu": [2.47, 2.48, 2.55, 2.55, 2.56, 2.61, 2.61, 2.65, 2.65, 2.66, 2.69]}, "guest_Voronoi_volume_A3": 12.8, "largest_move_of_the_host_A": 0.32, "guest_Bader_charge_e": -0.54, "segregation_energy_eV": -0.23}}], "lowest_form": {"segregation_energy_eV": {"r²SCAN": -0.92, "PBEsol": -0.81, "RPBE": -0.73}, "agreement": "The methods agree on the sign. In r²SCAN, PBEsol and RPBE the boundary binds the guest. They span 0.19 eV, or 21% of the largest."}, "cohesion": {"method": "The cell is parted at the weakest cut that was found for the clean boundary (others may be as weak) by 13 Å of vacuum, with a dipole correction, and relaxed. The change in the work of separation is the guest's energy on the faces less that in its lowest form at the boundary (Rice and Wang's measure), so a positive one strengthens it and a negative one embrittles it. This is ideal brittle parting, with no plasticity, and it matters only as far as the guest gathers there. r²SCAN relaxed 5 of the potential's forms on the faces.", "lab_check": "This sort passed its lab check, of the sign of a guest's effect on cohesion in metals. Most of those measurements are loose, and the size of the change is unchecked.", "with_the_guest_in_its_lowest_form_on_or_just_under_either_face": {"form": "added, 0.7 Å beyond the outermost plane of a face", "r²SCAN": {"guest_to_neighbours_A": {"Cu": [2.51, 2.51, 2.55, 2.55, 2.56, 2.58]}, "largest_move_of_the_host_A": 0.11, "guest_Bader_charge_e": -0.61, "change_in_work_function_eV": 0.12, "segregation_energy_eV": -2.88}, "change_in_work_of_separation_eV_per_guest": {"r²SCAN": -1.97, "PBEsol": -1.82, "RPBE": -1.63}, "at_this_coverage": {"r²SCAN": {"J_m2": -0.39, "percent_of_the_clean_work": -13.8}}, "agreement": "The methods agree on the sign. In r²SCAN, PBEsol and RPBE it lowers the work of separation of the boundary. They span 0.34 eV, or 17% of the largest."}, "with_the_guest_left_where_that_cut_finds_it": {"form": "1.1 Å beyond the outermost plane of a face, with one Cu site left empty 3.7 Å away", "r²SCAN": {"site_without_the_guest": {"neighbours": "6 Cu at a mean 2.46 Å"}, "guest_off_that_site_A": 3.74, "guest_to_neighbours_A": {"Cu": [2.37, 2.39, 2.4, 2.43]}, "largest_move_of_the_host_A": 0.11, "guest_Bader_charge_e": -0.57, "change_in_work_function_eV": 0.24, "segregation_energy_eV": -2.82}, "change_in_work_of_separation_eV_per_guest": {"r²SCAN": -1.9, "PBEsol": -1.69, "RPBE": -1.66}, "at_this_coverage": {"r²SCAN": {"J_m2": -0.38, "percent_of_the_clean_work": -13.3}}, "agreement": "The methods agree on the sign. In r²SCAN, PBEsol and RPBE it lowers the work of this parting, which isn't the easiest. They span 0.24 eV, or 13% of the largest."}}, "structure": {"about": "The lowest form at the boundary, relaxed in r²SCAN, in Å, from the guest outwards. The boundary is normal to z.", "cell": [[7.151, 5.654, 0.0], [-7.151, 5.654, 0.0], [0.0, 0.0, 23.268]], "atoms": "Se 0.00 0.00 0.00; Cu 0.01 0.11 2.32; Cu 0.01 -2.23 -1.02; Cu -1.81 -0.49 -1.61; Cu 1.82 -0.49 -1.61; Cu 0.01 1.28 -2.20; Cu -1.79 1.86 -0.45; Cu 1.80 1.86 -0.44; Cu 0.00 2.44 1.17; Cu -1.88 -1.61 1.34; Cu 1.90 -1.62 1.33; Cu 0.01 -1.05 -3.30; Cu 0.01 -3.37 1.15; Cu -3.58 0.07 0.00; Cu 3.59 0.07 0.00; Cu 0.01 3.54 -0.99; Cu -1.77 1.82 2.75; Cu 1.79 1.82 2.74; Cu 0.01 -2.16 3.26; Cu -3.56 0.07 2.31; Cu -1.79 -2.75 -2.71; Cu 1.80 -2.74 -2.71; Cu 3.58 0.08 2.31; Cu -1.79 -3.85 -0.42; Cu -3.56 -2.16 -0.95; Cu 3.57 -2.15 -0.95; Cu 1.80 -3.86 -0.42; Cu -1.78 -0.50 3.87; Cu 1.79 -0.49 3.87; Cu -1.78 0.66 -3.86; Cu 1.80 0.66 -3.86; Cu -3.57 1.25 -2.16; Cu 3.58 1.25 -2.15; Cu -3.54 2.27 1.15; Cu -1.79 2.93 -2.71; Cu 1.80 2.93 -2.71; Cu 3.56 2.28 1.15; Cu 0.01 1.24 4.46; Cu 1.83 4.16 1.13; Cu -1.82 4.17 1.15; Cu 0.01 3.50 3.31; Cu 0.01 -4.43 -2.16; Cu -3.56 -1.04 -3.26; Cu 3.58 -1.04 -3.26; Cu 0.01 2.37 -4.42; Cu -1.78 -3.87 2.72; Cu 1.80 -3.87 2.72; Cu -3.57 -2.16 3.27; Cu 3.58 -2.16 3.26; Cu 0.01 -3.31 -4.41; Cu -1.78 -1.61 -4.97; Cu 1.80 -1.61 -4.97; Cu 0.01 0.10 -5.54; Cu 0.01 -5.58 0.00; Cu -5.34 -0.49 -1.57; Cu 5.36 -0.49 -1.58; Cu 0.01 -1.04 5.55; Cu 0.01 4.62 -3.27; Cu -3.57 1.25 4.45; Cu 3.58 1.25 4.46; Cu -1.78 -2.74 4.99; Cu 1.79 -2.74 4.99; Cu 0.01 -5.61 2.30; Cu -1.79 2.93 5.00; Cu 1.80 2.93 5.00; Cu -3.57 2.36 -4.42; Cu 3.58 2.35 -4.42; Cu 0.01 -4.42 4.45; Cu -1.78 0.66 6.13; Cu 1.79 0.66 6.13; Cu -3.57 0.09 -5.53; Cu 3.58 0.09 -5.53; Cu -1.78 1.79 -6.12; Cu -5.35 0.65 -3.84; Cu -5.35 -0.49 3.87; Cu 1.80 1.79 -6.12; Cu 5.37 0.65 -3.84; Cu 5.37 -0.49 3.87; Cu -1.79 4.05 -4.97; Cu 1.80 4.05 -4.97; Cu -3.57 -1.04 5.55; Cu 3.58 -1.04 5.55; Cu 0.01 -2.17 -6.67; Cu 0.01 2.36 6.70; Cu 0.01 4.62 5.56; Cu -1.78 -0.49 -7.21; Cu 1.79 -0.49 -7.21; Cu -1.78 -3.87 -6.11; Cu 1.79 -3.87 -6.11; Cu 0.01 -3.30 6.69; Cu 0.00 3.48 -6.67; Cu -1.78 -1.61 7.25; Cu 1.79 -1.61 7.25; Cu 0.01 0.09 7.81; Cu 0.00 -5.57 -5.53; Cu -3.57 -2.17 -6.67; Cu 3.58 -2.17 -6.67; Cu 0.00 1.25 -7.80; Cu -3.57 2.36 6.70; Cu 3.58 2.36 6.70; Cu -5.36 0.66 6.13; Cu 5.37 0.66 6.13; Cu -1.78 4.05 7.25; Cu 1.80 4.05 7.25; Cu -3.57 0.09 7.82; Cu 3.58 0.09 7.82; Cu -3.57 1.25 -7.79; Cu 3.58 1.25 -7.80; Cu -1.78 1.79 8.40; Cu 1.79 1.79 8.40; Cu 0.00 -4.41 -7.79; Cu 0.00 -1.05 -8.93; Cu -5.36 -0.50 -7.21; Cu 5.37 -0.50 -7.21; Cu -1.78 -2.75 -8.40; Cu 1.79 -2.75 -8.40; Cu 1.79 2.91 -8.40; Cu -1.79 2.91 -8.40; Cu 0.00 -2.17 8.95; Cu -1.78 -3.86 8.39; Cu 1.79 -3.86 8.39; Cu -1.78 0.68 -9.35; Cu 1.79 0.68 -9.35; Cu 0.01 -5.56 7.82; Cu 0.00 3.48 8.95; Cu -1.78 -0.50 9.49; Cu 1.79 -0.50 9.49; Cu -3.57 -1.05 -8.93; Cu 3.58 -1.05 -8.93; Cu -3.57 -2.17 8.96; Cu 3.58 -2.17 8.96; Cu 0.00 4.61 -8.93; Cu 0.00 1.25 10.08; Cu 0.00 2.26 -10.49; Cu -1.78 -1.55 -10.49; Cu 1.79 -1.55 -10.49; Cu -3.57 1.25 10.08; Cu 3.58 1.25 10.08; Cu -5.36 0.68 -9.35; Cu 5.37 0.68 -9.35; Cu -5.36 -0.49 9.49; Cu 5.37 -0.49 9.49; Cu 0.00 -4.41 10.08; Cu 0.00 -3.39 -10.49; Cu -1.78 -2.75 10.68; Cu 1.79 -2.75 10.68; Cu -1.78 2.91 10.68; Cu 1.79 2.91 10.68; Cu 0.00 -1.05 11.21; Cu -3.57 2.26 -10.49; Cu 3.58 2.26 -10.49; Cu -1.78 4.10 -10.49; Cu 1.79 4.10 -10.49; Cu -1.78 0.68 11.63; Cu 1.79 0.68 11.63; Cu -3.57 -1.05 11.21; Cu 3.58 -1.05 11.21; Cu 0.00 4.61 11.21; Cu -5.36 0.68 11.63; Cu 5.37 0.68 11.63"}, "run_times": ["relaxations with the learned potential PET-MAD, which propose the guest's sites, 3 runs (108 to 160 atoms): 111 to 264 s each on 16 vCPUs (AMD EPYC).", "r²SCAN relaxation, 12 runs (108 to 160 atoms): 95 to 301 s each on 8 vCPUs (AMD EPYC).", "r²SCAN single point, with a search for lower electronic states, in the DFT code, 2 runs (108 atoms): 354 to 382 s each on 16 vCPUs (AMD EPYC).", "PBEsol stresses of the perfect crystal, for its lattice, in the DFT code (1 atoms): 4 s on 16 vCPUs (AMD EPYC).", "PBEsol single point, with a search for lower electronic states, in the DFT code, 2 runs (108 atoms): 319 to 349 s each on 8 vCPUs (AMD EPYC).", "RPBE stresses of the perfect crystal, for its lattice, in the DFT code (1 atoms): 5 s on 16 vCPUs (AMD EPYC).", "RPBE single point, with a search for lower electronic states, in the DFT code, 2 runs (108 atoms): 454 to 466 s each on 8 vCPUs (AMD EPYC).", "r²SCAN single point, with a search for lower electronic states, in the DFT code, 9 runs (160 to 161 atoms): 54 to 87 s each on one H200.", "r²SCAN single point, with a search for lower electronic states, in the DFT code (160 atoms): 63 s on one H100.", "PBEsol single point, with a search for lower electronic states, in the DFT code, 2 runs (160 atoms): 26 to 29 s each on one H100.", "RPBE single point, with a search for lower electronic states, in the DFT code, 4 runs (160 to 161 atoms): 26 to 39 s each on one H200.", "r²SCAN relaxation (160 atoms): 147 s on 16 vCPUs (AMD EPYC).", "r²SCAN relaxation, 6 runs (160 to 161 atoms): 11 to 16 s each on one H200.", "PBEsol single point, with a search for lower electronic states, in the DFT code, 2 runs (160 to 161 atoms): 33 to 34 s each on one H200.", "PBEsol single point, with a search for lower electronic states, in the DFT code (160 atoms): 970 s on 16 vCPUs (AMD EPYC).", "RPBE single point, with a search for lower electronic states, in the DFT code (160 atoms): 917 s on 16 vCPUs (AMD EPYC)."]}